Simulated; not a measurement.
{"series": "Adsorption of AlMe2Cl on amorphous HfO₂, beyond DFT", "what_changes": "how the surface is ended", "about": "These values are gathered from the members' own records, and the series may have further members that aren't given here. A pair of members is compared in the methods that have both. The methods disagree on it if two put it in opposite orders, each by more than any stated margin, and it's otherwise too close to tell if one is within that margin. Signs are counted likewise. A percentage is null where the mean size is within the margin. Agreement between methods doesn't show that they're right.", "quantities": [{"quantity": "adsorption energy, in eV", "methods_and_checks": ["Plane-wave PAW DFT, with one adsorbate in a periodic slab's cell. A learned potential proposed the poses, r²SCAN+rVV10 relaxed the best, and the other functionals took its lowest structure, which they relaxed again on metals and left as it was elsewhere, so another form may be lower in them. Each value is for the lowest structure found in which the adsorbate stays whole, counted from the clean slab and the free adsorbate, and is negative for binding. A member that reacted in every start, or in effect in its lowest structure, is missing. Reactions weren't searched for and no barrier was calculated, so a member with no remark on a lower product may be only metastable too. Members can also differ in their cell, as each one's coverage shows, and unlike surfaces in their slab's thickness and in how fully they're ended. The methods beyond DFT are single points on r²SCAN+rVV10's structures. The RPA takes the whole slab and PBEsol's orbitals, and rSE adds renormalised single excitations. A CCSD(T)-corrected value is RPA+rSE's on the slab, or failing that r²SCAN+rVV10's, plus CCSD(T)'s difference from it on a capped cluster."], "members": [{"member": "amorphous HfO₂ with 6.7 F per nm²", "note": "0.8 per nm²; Cl bonded to the surface's Hf at 2.66 Å, reaching below the outermost atoms; counted from a metastable form of the clean slab; counted from the monomer, though its vapour can be largely dimers; in r²SCAN+rVV10 its class is unchecked against measurements; in RPA+rSE its class is unchecked against measurements", "RPA+rSE": -1.99, "RPA": -1.74, "r²SCAN+rVV10": -2.03, "rev-vdW-DF2": -1.68, "RPBE-D3": -1.61, "HSE06-D3": -2.16, "ωB97M-V": -2.09}, {"member": "amorphous HfO₂ with 6.7 OH per nm²", "note": "0.8 per nm²; Al bonded to the surface's O at 1.83 Å, hydrogen-bonded; counted from the monomer, though its vapour can be largely dimers; in r²SCAN+rVV10 its class is unchecked against measurements; in RPA+rSE its class is unchecked against measurements", "RPA+rSE": -2.05, "RPA": -1.92, "r²SCAN+rVV10": -2.18, "rev-vdW-DF2": -1.88, "RPBE-D3": -1.82, "HSE06-D3": -2.29, "ωB97M-V": -2.12}], "agreement": {"margin": 0.05, "all methods": {"on_each_member's_sign": {"agree": 2, "disagree": 0}, "on_each_pair's_order": {"agree": 0, "disagree": 0, "too_close_to_tell": 1}}, "RPA against RPA+rSE": {"on_each_member's_sign": {"agree": 2, "disagree": 0}, "on_each_pair's_order": {"agree": 1, "disagree": 0}, "mean_difference": 0.19, "mean_absolute_difference_as_percent_of_the_mean_size": 9.4, "mean_absolute_difference_in_changes_between_members_as_percent_of_their_mean_size": 200.0}, "r²SCAN+rVV10 against RPA+rSE": {"on_each_member's_sign": {"agree": 2, "disagree": 0}, "on_each_pair's_order": {"agree": 1, "disagree": 0}, "mean_difference": -0.085, "mean_absolute_difference_as_percent_of_the_mean_size": 4.2, "mean_absolute_difference_in_changes_between_members_as_percent_of_their_mean_size": 150.0}, "rev-vdW-DF2 against RPA+rSE": {"on_each_member's_sign": {"agree": 2, "disagree": 0}, "on_each_pair's_order": {"agree": 1, "disagree": 0}, "mean_difference": 0.24, "mean_absolute_difference_as_percent_of_the_mean_size": 11.9, "mean_absolute_difference_in_changes_between_members_as_percent_of_their_mean_size": 233.3}, "RPBE-D3 against RPA+rSE": {"on_each_member's_sign": {"agree": 2, "disagree": 0}, "on_each_pair's_order": {"agree": 1, "disagree": 0}, "mean_difference": 0.305, "mean_absolute_difference_as_percent_of_the_mean_size": 15.1, "mean_absolute_difference_in_changes_between_members_as_percent_of_their_mean_size": 250.0}, "HSE06-D3 against RPA+rSE": {"on_each_member's_sign": {"agree": 2, "disagree": 0}, "on_each_pair's_order": {"agree": 1, "disagree": 0}, "mean_difference": -0.205, "mean_absolute_difference_as_percent_of_the_mean_size": 10.1, "mean_absolute_difference_in_changes_between_members_as_percent_of_their_mean_size": 116.7}, "ωB97M-V against RPA+rSE": {"on_each_member's_sign": {"agree": 2, "disagree": 0}, "on_each_pair's_order": {"agree": 0, "disagree": 0, "too_close_to_tell": 1}, "mean_difference": -0.085, "mean_absolute_difference_as_percent_of_the_mean_size": 4.2, "mean_absolute_difference_in_changes_between_members_as_percent_of_their_mean_size": 50.0}}}]}